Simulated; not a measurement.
{"material": "F-43m HfPdSn(110) on Fd-3m Si(110)", "family": "junctions of semiconductors and insulators", "design": {"substrate": "Si", "film": "HfPdSn", "fit": 1}, "method": "One abrupt interface between two stoichiometric slabs in vacuum, at 0 K, with the film strained to the substrate. Indices are on the axes of each space group's standard setting. Each crystal was relaxed beforehand in r²SCAN+rVV10 in VASP. The learned potential PET-MAD ranked its faces and endings, and with D3 chose the arrangement, and but for magnetic metals and some other magnets set the film's thinning and inner displacements and each slab's far face, which DFT holds as they are. r²SCAN+rVV10 in our DFT code (PAW, 480 eV, dipole correction) relaxed up to 6 Å on each side of the interface, and the same atoms of each slab alone, for up to three pairs of endings. The values are those of the pair with the highest work of separation less the cost of its two cuts, which is the potential's less what the bare slabs gain in DFT. Band edges are those of the unstrained bulk crystals in HSE06, plus any spin–orbit shift from r²SCAN in VASP, lined up by the atoms' potentials in each slab's middle, and followed to the interface along any field there.", "check_against_measurements": {"summary": "The valence offsets were compared with published measurements on 103 pairs, whatever face was measured, and the conduction offsets on 40, many of them derived from measured gaps. They were 0.91 and 0.93 eV off (root mean square). Half of the valence offsets were within 0.38 eV, but 19 missed by over 1 eV, and the worst by 3.9 eV. Sorted afterwards, those with a face that is said to be made neutral by a partly filled plane, or with a warning of a field, did no better than predicting no change, and those with a gap of over 6 eV were about 1.2 eV off. The work and the dipole are unchecked. About a fifth of the library was added after this comparison: most of its magnets, ordered alloys and semimetals, every crystal of over 24 atoms, and those with Pr, Nd or a noble gas.", "properties": {"valence offset": {"bar": "missed, with a mean error in a change of 0.92 eV, against a bar of 0.35 and 1.76 for predicting no change", "least_change_taken_as_resolved": "0.95 eV"}, "conduction offset": {"bar": "missed, with a mean error in a change of 0.70 eV, against a bar of 0.35 and 1.42 for predicting no change", "least_change_taken_as_resolved": "0.95 eV"}}}, "known_limit": "Our DFT code often warns that a k-mesh, which is shifted off Γ, lacks the crystal's symmetry. For 107 bulk crystals with that warning, the HSE06 gaps were within 0.1 eV of VASP's. Its effect on the slabs is untested.", "warnings": ["Nothing tests how far the two crystals would react in time, or whether this interface could be grown. Other faces, endings or oxygen contents can give very different values."], "caution": "Some of these results are doubtful; see the notes after them.", "substrate": {"formula": "Si", "space_group": "Fd-3m", "lattice_lengths_A": [5.431, 5.431, 5.431], "face": "(110)", "cells_in_the_ending": 1, "outer_planes_before_relaxing": "Si₂, Si₂ at 1.9 Å", "hse06_gap_eV": 1.12, "r2scan_rvv10_gap_without_spin_orbit_coupling_eV": 0.72, "spin_orbit_coupling_included": false, "bare_ionisation_energy_eV": 5.53, "bare_electron_affinity_eV": 4.41}, "film": {"formula": "HfPdSn", "space_group": "F-43m", "lattice_lengths_A": [6.301, 6.301, 6.301], "face": "(110)", "cells_in_the_ending": 1, "outer_planes_before_relaxing": "HfPdSn, HfPdSn at 2.2 Å", "on_the_relaxed_bare_face": "each element's outermost atom lies at a depth of 0.0 Å for Sn, 0.3 Å for Pd and 0.3 Å for Hf", "note": "The lattice lengths are the unstrained crystal's, and the bare levels the strained film's.", "hse06_gap_eV": 0.58, "r2scan_rvv10_gap_without_spin_orbit_coupling_eV": 0.48, "spin_orbit_coupling_included": true, "bare_ionisation_energy_eV": 4.66, "bare_electron_affinity_eV": 4.08}, "fit": "3 cells of HfPdSn(110) on 4 of Si(110), with [1-1-2] along [1-10], in 83.4 Å² and 194 atoms; the film is strained by −0.5% and −0.5% in the plane and +0.4% along its normal", "values": {"valence_offset_eV": 0.2, "conduction_offset_eV": -0.34, "work_of_separation_J_per_m2": 2.66, "shortest_distance_across_A": 2.43, "interface_dipole_eV": -0.66, "alignment": "straddling (type I), with the lower conduction edge in HfPdSn and the higher valence edge in HfPdSn"}, "standard_errors": {}, "definitions": {"valence_offset_eV": "The film's valence edge less the substrate's.", "conduction_offset_eV": "The film's conduction edge less the substrate's.", "work_of_separation_J_per_m2": "The energy to part the interface into two relaxed slabs, with the film still strained.", "shortest_distance_across_A": "The shortest distance between an atom of the substrate and one of the film.", "interface_dipole_eV": "How far joining raises the film's levels against the substrate's, from where a common vacuum level puts them."}, "search": ["the learned potential PET-MAD, with D3's dispersion, relaxed 32 placings, and has a work of separation of 2.66 J/m² for this one", "Si ends, before relaxing and in one cell of its face, in Si₂, Si₂ at 1.9 Å", "HfPdSn ends, before relaxing and in one cell of its face, in HfPdSn, HfPdSn at 2.2 Å", "the far face of Si, away from the interface, is capped with hydrogen, which the count of atoms includes"], "other_endings": [], "bonding": "shortest distance across 2.43 Å (Pd–Si, the film's atom first); contacts within 1.17 times their covalent radii and 0.7 Å of both atoms' shortest: Pd–Si 4.8 per nm² at 2.43–2.52 Å, Hf–Si 9.6 per nm² at 2.64–3.08 Å, Sn–Si 4.8 per nm² at 2.71–2.85 Å", "structure": {"cell_A": [[7.681, 0.0, 0.0], [0.0, 10.862, 0.0], [0.0, 0.0, 60.48]], "symbols": "Si Si Si Si Si Si Si Si Si Si Si Si Si Si Si Si Si Si Si Si Si Si Si Si H H Si Si Si Si Si Si Si Si Si Si Si Si Si Si Si Si Si Si Si Si Si Si Si Si H H Si Si Si Si Si Si Si Si Si Si Si Si Si Si Si Si Si Si Si Si Si Si Si Si H H Si Si Si Si Si Si Si Si Si Si Si Si Si Si Si Si Si Si Si Si Si Si Si Si H H Hf Pd Sn Hf Pd Sn Hf Pd Sn Hf Pd Sn Hf Pd Sn Hf Pd Sn Hf Pd Sn Hf Pd Sn Hf Pd Sn Hf Pd Sn Hf Pd Sn Hf Pd Sn Hf Pd Sn Hf Pd Sn Hf Pd Sn Hf Pd Sn Hf Pd Sn Hf Pd Sn Hf Pd Sn Hf Pd Sn Hf Pd Sn Hf Pd Sn Hf Pd Sn Hf Pd Sn Hf Pd Sn Hf Pd Sn Hf Pd Sn Hf Pd Sn Hf Pd Sn Hf Pd Sn", "substrate_atoms": 104, "positions_from_the_learned_potential_A": [[0.01, 1.35, 9.07], [1.93, 0.02, 9.07], [1.93, 4.08, 10.97], [0.01, 2.72, 10.97], [0.0, 1.36, 12.88], [1.92, 0.0, 12.88], [1.92, 4.07, 14.8], [0.0, 2.72, 14.8], [0.0, 1.36, 16.72], [1.92, 0.0, 16.72], [1.92, 4.07, 18.64], [0.0, 2.72, 18.64], [0.0, 1.36, 20.56], [1.92, 0.0, 20.56], [1.92, 4.07, 22.48], [0.0, 2.72, 22.48], [0.0, 1.36, 24.4], [1.92, 0.0, 24.4], [1.9, 4.07, 26.31], [7.67, 2.71, 26.32], [7.67, 1.35, 28.24], [1.91, 0.03, 28.21], [1.96, 4.15, 30.18], [0.11, 2.64, 30.19], [0.01, 2.22, 7.85], [1.93, 10.01, 7.85], [0.01, 6.79, 9.07], [1.93, 5.45, 9.07], [1.93, 9.51, 10.97], [0.01, 8.15, 10.97], [0.0, 6.79, 12.88], [1.92, 5.44, 12.88], [1.92, 9.5, 14.8], [0.0, 8.15, 14.8], [0.0, 6.79, 16.72], [1.92, 5.43, 16.72], [1.92, 9.5, 18.64], [0.0, 8.15, 18.64], [0.0, 6.79, 20.56], [1.92, 5.43, 20.56], [1.92, 9.5, 22.48], [0.0, 8.15, 22.48], [0.0, 6.79, 24.4], [1.92, 5.43, 24.4], [1.93, 9.5, 26.31], [0.0, 8.15, 26.31], [7.67, 6.78, 28.22], [1.91, 5.43, 28.22], [1.85, 9.42, 30.0], [7.56, 8.14, 30.12], [0.01, 7.65, 7.85], [1.93, 4.58, 7.85], [3.85, 1.35, 9.07], [5.77, 0.02, 9.07], [5.77, 4.08, 10.97], [3.85, 2.72, 10.97], [3.84, 1.36, 12.88], [5.76, 0.0, 12.88], [5.76, 4.07, 14.8], [3.84, 2.72, 14.8], [3.84, 1.36, 16.72], [5.76, 0.0, 16.72], [5.76, 4.07, 18.64], [3.84, 2.72, 18.64], [3.84, 1.36, 20.56], [5.76, 0.0, 20.56], [5.76, 4.07, 22.48], [3.84, 2.72, 22.48], [3.84, 1.36, 24.4], [5.76, 0.0, 24.4], [5.75, 4.05, 26.29], [3.82, 2.72, 26.3], [3.84, 1.36, 28.21], [5.74, 0.01, 28.24], [5.88, 4.16, 30.17], [3.89, 2.64, 30.17], [3.85, 2.22, 7.85], [5.77, 10.01, 7.85], [3.85, 6.79, 9.07], [5.77, 5.45, 9.07], [5.77, 9.51, 10.97], [3.85, 8.15, 10.97], [3.84, 6.79, 12.88], [5.76, 5.44, 12.88], [5.76, 9.5, 14.8], [3.84, 8.15, 14.8], [3.84, 6.79, 16.72], [5.76, 5.43, 16.72], [5.76, 9.5, 18.64], [3.84, 8.15, 18.64], [3.84, 6.79, 20.56], [5.76, 5.43, 20.56], [5.76, 9.5, 22.48], [3.84, 8.15, 22.48], [3.84, 6.79, 24.4], [5.76, 5.43, 24.4], [5.76, 9.51, 26.32], [3.85, 8.14, 26.33], [3.84, 6.73, 28.23], [5.78, 5.41, 28.2], [5.53, 9.49, 30.14], [3.7, 8.0, 30.17], [3.85, 7.65, 7.85], [5.77, 4.58, 7.85], [7.18, 9.98, 52.32], [7.19, 1.83, 52.35], [4.55, 0.98, 52.63], [3.36, 9.97, 50.24], [0.8, 9.06, 50.16], [5.93, 8.16, 50.18], [7.2, 9.97, 47.95], [4.64, 9.07, 47.96], [4.63, 0.92, 47.95], [5.92, 2.73, 45.72], [0.8, 9.07, 45.72], [5.91, 8.16, 45.72], [7.2, 9.97, 43.48], [4.64, 9.07, 43.48], [4.63, 0.92, 43.48], [3.36, 9.97, 41.24], [0.8, 9.07, 41.24], [0.79, 0.92, 41.24], [7.2, 9.97, 39.0], [7.2, 1.82, 39.0], [4.63, 0.92, 39.0], [3.36, 9.96, 36.77], [0.81, 9.06, 36.75], [5.92, 8.17, 36.77], [7.22, 10.0, 34.54], [4.63, 9.06, 34.55], [4.64, 0.89, 34.57], [3.59, 9.95, 32.09], [0.83, 9.13, 32.26], [6.04, 8.05, 32.49], [2.06, 2.74, 52.32], [2.07, 5.45, 52.35], [7.11, 4.6, 52.63], [5.92, 2.72, 50.24], [3.36, 1.82, 50.16], [0.81, 0.91, 50.18], [2.08, 2.73, 47.95], [7.2, 1.82, 47.96], [7.19, 4.54, 47.95], [0.8, 6.35, 45.72], [3.36, 1.82, 45.72], [0.79, 0.92, 45.72], [2.08, 2.73, 43.48], [7.2, 1.82, 43.48], [7.19, 4.54, 43.48], [5.92, 2.73, 41.24], [3.36, 1.82, 41.24], [3.35, 4.54, 41.24], [2.08, 2.73, 39.0], [2.08, 5.44, 39.0], [7.19, 4.54, 39.0], [5.91, 2.73, 36.78], [3.36, 1.82, 36.79], [0.8, 0.91, 36.79], [2.07, 2.72, 34.58], [7.21, 1.83, 34.57], [7.18, 4.54, 34.53], [5.93, 2.66, 32.33], [3.42, 1.77, 32.38], [0.84, 0.98, 32.27], [4.62, 6.36, 52.32], [4.63, 9.07, 52.35], [1.99, 8.22, 52.63], [0.8, 6.35, 50.24], [5.92, 5.44, 50.16], [3.37, 4.54, 50.18], [4.64, 6.35, 47.95], [2.08, 5.44, 47.96], [2.07, 8.16, 47.95], [3.36, 9.97, 45.72], [5.92, 5.44, 45.72], [3.35, 4.54, 45.72], [4.64, 6.35, 43.48], [2.08, 5.44, 43.48], [2.07, 8.16, 43.48], [0.8, 6.35, 41.24], [5.92, 5.44, 41.24], [5.91, 8.16, 41.24], [4.64, 6.35, 39.0], [4.64, 9.07, 39.0], [2.07, 8.16, 39.0], [0.79, 6.36, 36.78], [5.91, 5.45, 36.78], [3.34, 4.55, 36.77], [4.61, 6.35, 34.57], [2.01, 5.49, 34.55], [2.06, 8.19, 34.43], [0.81, 6.23, 32.11], [5.93, 5.37, 32.32], [3.34, 4.55, 32.46]], "relaxed_positions_A": [[0.01, 1.35, 9.07], [1.93, 0.02, 9.07], [1.93, 4.08, 10.97], [0.01, 2.72, 10.97], [0.0, 1.36, 12.88], [1.92, 0.0, 12.88], [1.92, 4.07, 14.8], [0.0, 2.72, 14.8], [0.0, 1.36, 16.72], [1.92, 0.0, 16.72], [1.92, 4.07, 18.64], [0.0, 2.72, 18.64], [0.0, 1.36, 20.56], [1.92, 0.0, 20.56], [1.92, 4.07, 22.48], [0.0, 2.72, 22.48], [0.0, 1.36, 24.4], [1.92, 0.0, 24.4], [1.91, 4.08, 26.32], [7.68, 2.72, 26.31], [7.7, 1.39, 28.24], [1.92, 0.05, 28.22], [1.96, 4.16, 30.2], [0.12, 2.65, 30.22], [0.01, 2.22, 7.85], [1.93, 10.01, 7.85], [0.01, 6.79, 9.07], [1.93, 5.45, 9.07], [1.93, 9.51, 10.97], [0.01, 8.15, 10.97], [0.0, 6.79, 12.88], [1.92, 5.44, 12.88], [1.92, 9.5, 14.8], [0.0, 8.15, 14.8], [0.0, 6.79, 16.72], [1.92, 5.43, 16.72], [1.92, 9.5, 18.64], [0.0, 8.15, 18.64], [0.0, 6.79, 20.56], [1.92, 5.43, 20.56], [1.92, 9.5, 22.48], [0.0, 8.15, 22.48], [0.0, 6.79, 24.4], [1.92, 5.43, 24.4], [1.93, 9.5, 26.33], [0.0, 8.15, 26.33], [7.68, 6.77, 28.25], [1.93, 5.44, 28.24], [1.82, 9.38, 29.96], [7.51, 8.17, 30.13], [0.01, 7.65, 7.85], [1.93, 4.58, 7.85], [3.85, 1.35, 9.07], [5.77, 0.02, 9.07], [5.77, 4.08, 10.97], [3.85, 2.72, 10.97], [3.84, 1.36, 12.88], [5.76, 0.0, 12.88], [5.76, 4.07, 14.8], [3.84, 2.72, 14.8], [3.84, 1.36, 16.72], [5.76, 0.0, 16.72], [5.76, 4.07, 18.64], [3.84, 2.72, 18.64], [3.84, 1.36, 20.56], [5.76, 0.0, 20.56], [5.76, 4.07, 22.48], [3.84, 2.72, 22.48], [3.84, 1.36, 24.4], [5.76, 0.0, 24.4], [5.76, 4.06, 26.29], [3.83, 2.73, 26.3], [3.85, 1.4, 28.22], [5.76, 0.06, 28.23], [5.87, 4.15, 30.19], [3.9, 2.65, 30.2], [3.85, 2.22, 7.85], [5.77, 10.01, 7.85], [3.85, 6.79, 9.07], [5.77, 5.45, 9.07], [5.77, 9.51, 10.97], [3.85, 8.15, 10.97], [3.84, 6.79, 12.88], [5.76, 5.44, 12.88], [5.76, 9.5, 14.8], [3.84, 8.15, 14.8], [3.84, 6.79, 16.72], [5.76, 5.43, 16.72], [5.76, 9.5, 18.64], [3.84, 8.15, 18.64], [3.84, 6.79, 20.56], [5.76, 5.43, 20.56], [5.76, 9.5, 22.48], [3.84, 8.15, 22.48], [3.84, 6.79, 24.4], [5.76, 5.43, 24.4], [5.77, 9.52, 26.33], [3.86, 8.14, 26.34], [3.87, 6.75, 28.25], [5.79, 5.39, 28.21], [5.53, 9.62, 30.17], [3.72, 8.04, 30.18], [3.85, 7.65, 7.85], [5.77, 4.58, 7.85], [7.17, 9.95, 52.34], [7.18, 1.8, 52.37], [4.54, 0.94, 52.65], [3.35, 9.93, 50.26], [0.79, 9.03, 50.19], [5.92, 8.12, 50.21], [7.19, 9.93, 47.98], [4.63, 9.03, 47.98], [4.62, 0.89, 47.98], [5.91, 2.69, 45.74], [0.78, 9.03, 45.74], [5.9, 8.13, 45.74], [7.19, 9.93, 43.5], [4.63, 9.03, 43.5], [4.62, 0.89, 43.5], [3.35, 9.93, 41.26], [0.78, 9.03, 41.26], [0.78, 0.89, 41.26], [7.19, 9.93, 39.03], [7.19, 1.79, 39.03], [4.62, 0.89, 39.03], [3.35, 9.92, 36.78], [0.8, 9.03, 36.76], [5.91, 8.14, 36.79], [7.22, 9.96, 34.53], [4.65, 9.03, 34.55], [4.63, 0.86, 34.59], [3.58, 9.95, 32.1], [0.84, 9.03, 32.26], [5.95, 7.98, 32.47], [2.05, 2.71, 52.34], [2.05, 5.42, 52.37], [7.1, 4.56, 52.65], [5.91, 2.69, 50.26], [3.35, 1.79, 50.19], [0.79, 0.88, 50.21], [2.07, 2.69, 47.98], [7.19, 1.79, 47.98], [7.18, 4.51, 47.98], [0.79, 6.31, 45.74], [3.34, 1.79, 45.74], [0.78, 0.89, 45.74], [2.07, 2.69, 43.5], [7.19, 1.79, 43.5], [7.18, 4.51, 43.5], [5.91, 2.69, 41.26], [3.34, 1.79, 41.26], [3.34, 4.51, 41.26], [2.07, 2.69, 39.03], [2.06, 5.41, 39.03], [7.18, 4.51, 39.03], [5.91, 2.69, 36.79], [3.35, 1.79, 36.81], [0.78, 0.88, 36.81], [2.05, 2.67, 34.59], [7.2, 1.77, 34.57], [7.16, 4.49, 34.57], [5.91, 2.61, 32.34], [3.4, 1.74, 32.39], [0.84, 0.91, 32.28], [4.61, 6.33, 52.34], [4.62, 9.04, 52.37], [1.98, 8.18, 52.65], [0.79, 6.31, 50.26], [5.91, 5.41, 50.19], [3.35, 4.5, 50.21], [4.63, 6.31, 47.98], [2.06, 5.41, 47.98], [2.06, 8.13, 47.98], [3.35, 9.93, 45.74], [5.91, 5.41, 45.74], [3.34, 4.51, 45.74], [4.63, 6.31, 43.5], [2.06, 5.41, 43.5], [2.06, 8.13, 43.5], [0.79, 6.31, 41.26], [5.91, 5.41, 41.26], [5.9, 8.13, 41.26], [4.63, 6.31, 39.03], [4.63, 9.03, 39.03], [2.06, 8.13, 39.03], [0.77, 6.33, 36.79], [5.89, 5.41, 36.8], [3.32, 4.51, 36.79], [4.59, 6.3, 34.59], [2.0, 5.45, 34.57], [2.08, 8.15, 34.46], [0.76, 6.19, 32.17], [5.93, 5.31, 32.36], [3.35, 4.48, 32.51]], "largest_force_eV_per_A": 0.037}, "notes_on_the_results": {"warnings": ["Alone, the slab of Si has states deep in its gap, as a face that isn't fully reconstructed does. Its bare levels, the dipole and the work may therefore be far from a real surface's, and so may the line-up where the crystals hardly bond.", "Alone, the slab of HfPdSn has states deep in its gap, as a face that isn't fully reconstructed does. Its bare levels, the dipole and the work may therefore be far from a real surface's, and so may the line-up where the crystals hardly bond."]}, "run_times": ["structure search with the learned potential PET-MAD and D3 (194 atoms): 382 s on 16 vCPUs (Intel Xeon).", "r²SCAN+rVV10 potentials and edges of a bulk crystal in our DFT code, 2 runs (2 to 3 atoms): 5 to 12 s each on 16 vCPUs (Intel Xeon).", "HSE06 band edges of a bulk crystal in our DFT code, 2 runs (2 to 3 atoms): 6 to 8 s each on 16 vCPUs (AMD EPYC, Intel Xeon).", "r²SCAN+rVV10 relaxation of a slab in our DFT code, 3 runs (90 to 194 atoms): 76 to 663 s each on 16 vCPUs (AMD EPYC).", "r²SCAN+rVV10 single point of a slab in our DFT code, 3 runs (90 to 194 atoms): 52 to 613 s each on 16 vCPUs (AMD EPYC, Intel Xeon)."]}